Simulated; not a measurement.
{"series": "Ordered monolayers: R = butyl; bare β-Ga₂O₃(010), rebuilt into ridges; 2.91 molecules per nm²", "what_changes": "the head", "about": "These values are gathered from the members' own records, and the series may have further members that aren't given here. A pair of members is compared in the methods that have both. The methods disagree on it if two put it in opposite orders, each by more than any stated margin, and it's otherwise too close to tell if one is within that margin. Signs are counted likewise. A percentage is null where the mean size is within the margin. Agreement between methods doesn't show that they're right.", "quantities": [{"quantity": "the energy of the equation, per molecule, in eV", "methods_and_checks": ["Plane-wave PAW DFT in VASP 6.6.1, at 0 K with no vibrations. rev-vdW-DF2 relaxed the structures, and r²SCAN+rVV10, optB88-vdW and BEEF-vdW are single points on those. These calculations missed our marks against measured monolayers, as their changes of work function are off by 69 to 87%, mostly too negative, and their energies are unchecked. A second, harder search of 55 random layers found a packing over 0.1 eV lower for 3 of them, by up to 0.3 eV (16%). It moved their changes of work function, which depend strongly on the packing, by about 0.14 eV (12%) on average, and by up to 1.6 eV."], "members": [{"member": "R–COOH → RCOO* + H*", "rev-vdW-DF2": -2.38, "r²SCAN+rVV10": -2.77, "optB88-vdW": -2.65, "BEEF-vdW": -1.98}, {"member": "R–NH₂ → RNH₂*", "rev-vdW-DF2": -1.72, "r²SCAN+rVV10": -1.91, "optB88-vdW": -1.92, "BEEF-vdW": -1.3}, {"member": "R–OH → RO* + H*", "note": "One of the face's O has moved by 2.7 Å under the layer, and the values include that change of the face.", "rev-vdW-DF2": -1.83, "r²SCAN+rVV10": -2.09, "optB88-vdW": -2.03, "BEEF-vdW": -1.58}, {"member": "R–PO(OH)₂ → RPO₃H* + H*", "note": "Protons moved as it relaxed. In each cell the molecules have given 4 to the face, where by the equation they give 2. The values are of the relaxed structure.", "rev-vdW-DF2": -3.68, "r²SCAN+rVV10": -4.19, "optB88-vdW": -3.99, "BEEF-vdW": -3.12}, {"member": "R–SH → RS* + H*", "rev-vdW-DF2": -2.13, "r²SCAN+rVV10": -2.38, "optB88-vdW": -2.3, "BEEF-vdW": -1.89}, {"member": "R–SO₃H → RSO₃* + H*", "rev-vdW-DF2": -3.02, "r²SCAN+rVV10": -3.5, "optB88-vdW": -3.34, "BEEF-vdW": -2.56}], "agreement": {"margin": 0.1, "all methods": {"on_each_member's_sign": {"agree": 6, "disagree": 0}, "on_each_pair's_order": {"agree": 14, "disagree": 0, "too_close_to_tell": 1}}, "r²SCAN+rVV10 against rev-vdW-DF2": {"on_each_member's_sign": {"agree": 6, "disagree": 0}, "on_each_pair's_order": {"agree": 15, "disagree": 0}, "mean_difference": -0.347, "mean_absolute_difference_as_percent_of_the_mean_size": 14.1, "mean_absolute_difference_in_changes_between_members_as_percent_of_their_mean_size": 17.8}, "optB88-vdW against rev-vdW-DF2": {"on_each_member's_sign": {"agree": 6, "disagree": 0}, "on_each_pair's_order": {"agree": 15, "disagree": 0}, "mean_difference": -0.245, "mean_absolute_difference_as_percent_of_the_mean_size": 10.0, "mean_absolute_difference_in_changes_between_members_as_percent_of_their_mean_size": 8.4}, "BEEF-vdW against rev-vdW-DF2": {"on_each_member's_sign": {"agree": 6, "disagree": 0}, "on_each_pair's_order": {"agree": 14, "disagree": 0, "too_close_to_tell": 1}, "mean_difference": 0.388, "mean_absolute_difference_as_percent_of_the_mean_size": 15.8, "mean_absolute_difference_in_changes_between_members_as_percent_of_their_mean_size": 16.5}}}, {"quantity": "the change of work function, in eV", "methods_and_checks": ["Plane-wave PAW DFT in VASP 6.6.1, at 0 K with no vibrations. rev-vdW-DF2 relaxed the structures, and r²SCAN+rVV10, optB88-vdW and BEEF-vdW are single points on those. These calculations missed our marks against measured monolayers, as their changes of work function are off by 69 to 87%, mostly too negative, and their energies are unchecked. A second, harder search of 55 random layers found a packing over 0.1 eV lower for 3 of them, by up to 0.3 eV (16%). It moved their changes of work function, which depend strongly on the packing, by about 0.14 eV (12%) on average, and by up to 1.6 eV."], "members": [{"member": "R–COOH → RCOO* + H*"}, {"member": "R–NH₂ → RNH₂*", "r²SCAN+rVV10": -2.36}, {"member": "R–OH → RO* + H*", "note": "One of the face's O has moved by 2.7 Å under the layer, and the values include that change of the face.", "r²SCAN+rVV10": -1.0}, {"member": "R–PO(OH)₂ → RPO₃H* + H*", "note": "Protons moved as it relaxed. In each cell the molecules have given 4 to the face, where by the equation they give 2. The values are of the relaxed structure.", "rev-vdW-DF2": -1.85, "r²SCAN+rVV10": -1.86, "optB88-vdW": -1.84, "BEEF-vdW": -1.79}, {"member": "R–SH → RS* + H*"}, {"member": "R–SO₃H → RSO₃* + H*", "rev-vdW-DF2": -2.71, "r²SCAN+rVV10": -2.78, "optB88-vdW": -2.72, "BEEF-vdW": -2.68}]}]}